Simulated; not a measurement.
{"material": "F-43m ZnS(110) on Pm-3m LaAlO₃(110)", "family": "junctions of semiconductors and insulators", "design": {"substrate": "LaAlO3 Pm-3m", "film": "ZnS", "fit": 1}, "method": "One abrupt interface between two stoichiometric slabs in vacuum, at 0 K, with the film strained to the substrate. Indices are on the axes of each space group's standard setting. Each crystal was relaxed beforehand in r²SCAN+rVV10 in VASP. The learned potential PET-MAD ranked its faces and endings, and with D3 chose the arrangement, and but for magnetic metals and some other magnets set the film's thinning and inner displacements and each slab's far face, which DFT holds as they are. r²SCAN+rVV10 in our DFT code (PAW, 480 eV, dipole correction) relaxed up to 6 Å on each side of the interface, and the same atoms of each slab alone, for up to three pairs of endings. The values are those of the pair with the highest work of separation less the cost of its two cuts, which is the potential's less what the bare slabs gain in DFT. Band edges are those of the unstrained bulk crystals in HSE06, plus any spin–orbit shift from r²SCAN in VASP, lined up by the atoms' potentials in each slab's middle, and followed to the interface along any field there.", "check_against_measurements": {"summary": "The valence offsets were compared with published measurements on 103 pairs, whatever face was measured, and the conduction offsets on 40, many of them derived from measured gaps. They were 0.91 and 0.93 eV off (root mean square). Half of the valence offsets were within 0.38 eV, but 19 missed by over 1 eV, and the worst by 3.9 eV. Sorted afterwards, those with a face that is said to be made neutral by a partly filled plane, or with a warning of a field, did no better than predicting no change, and those with a gap of over 6 eV were about 1.2 eV off. The work and the dipole are unchecked. About a fifth of the library was added after this comparison: most of its magnets, ordered alloys and semimetals, every crystal of over 24 atoms, and those with Pr, Nd or a noble gas.", "properties": {"valence offset": {"bar": "missed, with a mean error in a change of 0.92 eV, against a bar of 0.35 and 1.76 for predicting no change", "least_change_taken_as_resolved": "0.95 eV"}, "conduction offset": {"bar": "missed, with a mean error in a change of 0.70 eV, against a bar of 0.35 and 1.42 for predicting no change", "least_change_taken_as_resolved": "0.95 eV"}}}, "known_limit": "Our DFT code often warns that a k-mesh, which is shifted off Γ, lacks the crystal's symmetry. For 107 bulk crystals with that warning, the HSE06 gaps were within 0.1 eV of VASP's. Its effect on the slabs is untested.", "warnings": ["Nothing tests how far the two crystals would react in time, or whether this interface could be grown. Other faces, endings or oxygen contents can give very different values."], "caution": "Some of these results are doubtful; see the notes after them.", "substrate": {"formula": "LaAlO3", "space_group": "Pm-3m", "lattice_lengths_A": [3.775, 3.775, 3.775], "face": "(110)", "cells_in_the_ending": 1, "outer_planes_before_relaxing": "O, LaAlO at 1.3 Å, O₂ at 2.7 Å (the cut goes through a plane of O₂, and leaves it partly filled, with O)", "on_the_relaxed_bare_face": "each element's outermost atom lies at a depth of 0.0 Å for O, 0.9 Å for La and 1.1 Å for Al", "hse06_gap_eV": 4.87, "r2scan_rvv10_gap_without_spin_orbit_coupling_eV": 4.0, "spin_orbit_coupling_included": true, "bare_ionisation_energy_eV": 7.4, "bare_electron_affinity_eV": 2.53}, "film": {"formula": "ZnS", "space_group": "F-43m", "lattice_lengths_A": [5.37, 5.37, 5.37], "face": "(110)", "cells_in_the_ending": 1, "outer_planes_before_relaxing": "ZnS, ZnS at 1.9 Å", "on_the_relaxed_bare_face": "each element's outermost atom lies at a depth of 0.0 Å for S and 0.6 Å for Zn", "note": "The lattice lengths are the unstrained crystal's, and the bare levels the strained film's.", "hse06_gap_eV": 3.4, "r2scan_rvv10_gap_without_spin_orbit_coupling_eV": 2.7, "spin_orbit_coupling_included": true, "bare_ionisation_energy_eV": 6.78, "bare_electron_affinity_eV": 3.38}, "fit": "1 cell of ZnS(110) on 1 of LaAlO₃(110), with [1-10] along [001], in 20.2 Å² and 55 atoms; the film is strained by −0.6% and −0.6% in the plane and +0.5% along its normal", "values": {"valence_offset_eV": 2.07, "conduction_offset_eV": 0.6, "work_of_separation_J_per_m2": 1.37, "shortest_distance_across_A": 2.0, "interface_dipole_eV": 1.45, "alignment": "staggered (type II), with the lower conduction edge in LaAlO₃ and the higher valence edge in ZnS"}, "standard_errors": {}, "definitions": {"valence_offset_eV": "The film's valence edge less the substrate's.", "conduction_offset_eV": "The film's conduction edge less the substrate's.", "work_of_separation_J_per_m2": "The energy to part the interface into two relaxed slabs, with the film still strained.", "shortest_distance_across_A": "The shortest distance between an atom of the substrate and one of the film.", "interface_dipole_eV": "How far joining raises the film's levels against the substrate's, from where a common vacuum level puts them."}, "search": ["the learned potential PET-MAD, with D3's dispersion, relaxed 32 placings, and has a work of separation of 1.43 J/m² for this one", "LaAlO₃ ends, before relaxing and in one cell of its face, in O, LaAlO at 1.3 Å, O₂ at 2.7 Å (the cut goes through a plane of O₂, and leaves it partly filled, with O)", "ZnS ends, before relaxing and in one cell of its face, in ZnS, ZnS at 1.9 Å"], "other_endings": [], "bonding": "shortest distance across 2.00 Å (Zn–O, the film's atom first); contacts within 1.17 times their covalent radii and 0.7 Å of both atoms' shortest: Zn–O 5.0 per nm² at 2.00 Å, S–La 5.0 per nm² at 3.03 Å", "structure": {"cell_A": [[3.775, 0.0, 0.0], [0.0, 5.338, 0.0], [0.0, 0.0, 50.4]], "symbols": "O La Al O O O La Al O O O La Al O O O La Al O O O La Al O O O La Al O O O La Al O O Zn S Zn S Zn S Zn S Zn S Zn S Zn S Zn S Zn S Zn S", "substrate_atoms": 35, "positions_from_the_learned_potential_A": [[1.89, 4.32, 6.66], [0.0, 5.28, 7.63], [1.89, 2.82, 7.74], [0.0, 2.53, 7.56], [1.89, 1.28, 8.87], [1.89, 3.9, 9.19], [3.77, 2.65, 10.37], [1.89, 0.0, 10.35], [0.0, 0.02, 10.35], [1.89, 4.06, 11.75], [1.89, 1.38, 11.64], [0.0, 0.0, 13.02], [1.89, 2.67, 13.02], [0.0, 2.67, 13.02], [1.89, 1.33, 14.36], [1.89, 4.0, 14.36], [0.0, 2.67, 15.69], [1.89, 0.0, 15.69], [0.0, 0.0, 15.69], [1.89, 4.0, 17.03], [1.89, 1.33, 17.03], [0.0, 0.0, 18.36], [1.89, 2.67, 18.36], [0.0, 2.67, 18.36], [1.89, 1.39, 19.77], [1.89, 4.07, 19.63], [3.77, 2.67, 20.98], [1.89, 5.33, 21.05], [3.77, 0.02, 21.03], [1.89, 3.87, 22.18], [1.89, 1.11, 22.63], [0.0, 5.2, 23.83], [1.89, 2.71, 23.54], [3.77, 2.6, 23.54], [1.89, 3.98, 24.85], [3.77, 5.16, 43.17], [1.89, 4.1, 43.74], [1.89, 2.88, 41.78], [0.0, 1.53, 41.68], [0.0, 0.19, 39.76], [1.89, 4.18, 39.81], [1.89, 2.87, 37.89], [0.0, 1.53, 37.88], [0.01, 0.2, 35.98], [1.89, 4.2, 35.98], [1.89, 2.87, 34.07], [0.0, 1.53, 34.07], [0.01, 0.2, 32.16], [1.89, 4.2, 32.16], [1.89, 2.87, 30.25], [0.01, 1.53, 30.25], [0.0, 0.22, 28.32], [1.89, 4.21, 28.37], [1.89, 2.88, 26.51], [0.0, 1.47, 26.39]], "relaxed_positions_A": [[1.89, 4.32, 6.66], [0.0, 5.28, 7.63], [1.89, 2.82, 7.74], [0.0, 2.53, 7.56], [1.89, 1.28, 8.87], [1.89, 3.9, 9.19], [3.77, 2.65, 10.37], [1.89, 0.0, 10.35], [0.0, 0.02, 10.35], [1.89, 4.06, 11.75], [1.89, 1.38, 11.64], [0.0, 0.0, 13.02], [1.89, 2.67, 13.02], [0.0, 2.67, 13.02], [1.89, 1.33, 14.36], [1.89, 4.0, 14.36], [0.0, 2.67, 15.69], [1.89, 0.0, 15.69], [0.0, 0.0, 15.69], [1.89, 4.0, 17.03], [1.89, 1.33, 17.03], [0.0, 0.0, 18.36], [1.89, 2.67, 18.36], [0.0, 2.67, 18.36], [1.89, 1.4, 19.78], [1.89, 4.07, 19.63], [3.77, 2.66, 21.0], [1.89, 5.32, 21.06], [3.77, 0.02, 21.04], [1.89, 3.87, 22.19], [1.89, 1.12, 22.64], [0.0, 5.2, 23.85], [1.89, 2.72, 23.55], [3.78, 2.61, 23.54], [1.89, 3.99, 24.86], [3.77, 5.18, 43.19], [1.89, 4.12, 43.76], [1.89, 2.9, 41.81], [0.0, 1.55, 41.7], [0.0, 0.21, 39.79], [1.89, 4.2, 39.84], [1.89, 2.89, 37.91], [0.0, 1.55, 37.91], [0.0, 0.22, 36.0], [1.89, 4.22, 36.0], [1.89, 2.89, 34.09], [0.0, 1.55, 34.09], [0.0, 0.22, 32.18], [1.89, 4.22, 32.18], [1.89, 2.89, 30.28], [0.0, 1.55, 30.27], [0.0, 0.24, 28.34], [1.89, 4.23, 28.39], [1.89, 2.9, 26.53], [0.0, 1.49, 26.4]], "largest_force_eV_per_A": 0.06}, "notes_on_the_results": {"warnings": ["LaAlO₃'s bare levels, and so the dipole, are those of its partly filled plane, and may be far from a real surface's. So may the line-up, where the crystals hardly bond."]}, "run_times": ["structure search with the learned potential PET-MAD and D3 (55 atoms): 160 s on 16 vCPUs (AMD EPYC).", "r²SCAN+rVV10 potentials and edges of a bulk crystal in our DFT code, 2 runs (2 to 5 atoms): 4 s each on 16 vCPUs (AMD EPYC).", "HSE06 band edges of a bulk crystal in our DFT code, 2 runs (2 to 5 atoms): 5 to 9 s each on 16 vCPUs (AMD EPYC, Intel Xeon).", "r²SCAN+rVV10 relaxation of a slab in our DFT code, 3 runs (20 to 55 atoms): 12 to 112 s each on 16 vCPUs (AMD EPYC, Intel Xeon).", "r²SCAN+rVV10 single point of a slab in our DFT code, 3 runs (20 to 55 atoms): 7 to 74 s each on 16 vCPUs (AMD EPYC)."]}